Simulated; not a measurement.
{"series": "Selective deposition: RuO₄ [ruthenium tetroxide] on a layer of SiMe₂(NMe₂)₂ [bis(dimethylamino)dimethylsilane] on each surface", "what_changes": "the surface", "about": "These values are gathered from the members' own records, and the series may have further members that aren't given here. A pair of members is compared in the methods that have both. The methods disagree on it if two put it in opposite orders, each by more than any stated margin, and it's otherwise too close to tell if one is within that margin. Signs are counted likewise. A percentage is null where the mean size is within the margin. Agreement between methods doesn't show that they're right.", "quantities": [{"quantity": "the whole precursor's adsorption energy on the full layer, in eV", "methods_and_checks": ["Plane-wave PAW DFT on slabs in the DFT code. Learned potentials proposed the structures, r²SCAN+rVV10 converged them, and any other method is a single point on those. Energies have no zero-point terms. Each member has the fastest of its searched reactions, by transition-state theory at 250 °C and 10 Pa, so the sort can change along the series. A product can fall back until its by-product leaves, or until a further step uses it up, which is assumed to take a second. An H atom that splits off an arriving molecule on a metal is assumed not to return. The layer is one packing in a small periodic cell, on an ideal slab, and a missing molecule repeats in every cell. A real layer has a range of gaps, and boundaries and dirt, and can spread aside to make room. A co-reactant can also change it, as by hydrolysing a silane's remaining ligands. So these numbers don't say whether a real film grows. No barrier in a layer has been checked against a measurement. Forty cases on layers were searched again, from another seed and with twice the effort. In r²SCAN+rVV10, 76 bound states moved by 0.06 eV on average (5% of the binding), and three were lower by 0.2 to 0.9 eV. 126 reactions' tops moved by 0.15 eV (13% of their mean distance from the gas's level): 12 were lower by 0.2 to 1.3 eV, and 14 higher by 0.2 to 1.0. So the fastest rate at 250 °C moved over a hundredfold on 17 of 75 faces. Both searches share their potentials and their rules for sites, and can miss the same path. These are calculated steps on ideal slabs, and no forecast of whether or where a film grows, even where the methods agree. A rule that we built on such steps called 22 of 50 published cases of selective deposition rightly (44%), where always saying “no selectivity” gets 25."], "members": [{"member": "bare Ru(0001)", "note": "It's held by a transfer of charge, with no bond, and so this depends on its coverage.", "r²SCAN+rVV10": -1.58, "rev-vdW-DF2": -1.3, "optB88-vdW": -1.48}, {"member": "bare TiN(100)", "note": "No sound bound state of the whole precursor was found, but a pose reacted as DFT relaxed it."}, {"member": "methylated amorphous SiO₂ (a model of SiOCH), with 2.8 Si–CH₃ and 1.4 OH per nm²", "r²SCAN+rVV10": -0.56, "rev-vdW-DF2": -0.4, "optB88-vdW": -0.61, "HSE06-D3(BJ)": -0.48}]}, {"quantity": "the whole precursor's adsorption energy on the layer with one molecule missing, in eV", "methods_and_checks": ["Plane-wave PAW DFT on slabs in the DFT code. Learned potentials proposed the structures, r²SCAN+rVV10 converged them, and any other method is a single point on those. Energies have no zero-point terms. Each member has the fastest of its searched reactions, by transition-state theory at 250 °C and 10 Pa, so the sort can change along the series. A product can fall back until its by-product leaves, or until a further step uses it up, which is assumed to take a second. An H atom that splits off an arriving molecule on a metal is assumed not to return. The layer is one packing in a small periodic cell, on an ideal slab, and a missing molecule repeats in every cell. A real layer has a range of gaps, and boundaries and dirt, and can spread aside to make room. A co-reactant can also change it, as by hydrolysing a silane's remaining ligands. So these numbers don't say whether a real film grows. No barrier in a layer has been checked against a measurement. Forty cases on layers were searched again, from another seed and with twice the effort. In r²SCAN+rVV10, 76 bound states moved by 0.06 eV on average (5% of the binding), and three were lower by 0.2 to 0.9 eV. 126 reactions' tops moved by 0.15 eV (13% of their mean distance from the gas's level): 12 were lower by 0.2 to 1.3 eV, and 14 higher by 0.2 to 1.0. So the fastest rate at 250 °C moved over a hundredfold on 17 of 75 faces. Both searches share their potentials and their rules for sites, and can miss the same path. These are calculated steps on ideal slabs, and no forecast of whether or where a film grows, even where the methods agree. A rule that we built on such steps called 22 of 50 published cases of selective deposition rightly (44%), where always saying “no selectivity” gets 25."], "members": [{"member": "bare Ru(0001)", "r²SCAN+rVV10": -4.93, "rev-vdW-DF2": -4.32, "optB88-vdW": -4.46}, {"member": "bare TiN(100)", "note": "No sound bound state of the whole precursor was found, but a pose reacted as DFT relaxed it."}]}, {"quantity": "the energy of the fastest reaction's top on the layer with one molecule missing, from the reactants, in eV", "methods_and_checks": ["Plane-wave PAW DFT on slabs in the DFT code. Learned potentials proposed the structures, r²SCAN+rVV10 converged them, and any other method is a single point on those. Energies have no zero-point terms. Each member has the fastest of its searched reactions, by transition-state theory at 250 °C and 10 Pa, so the sort can change along the series. A product can fall back until its by-product leaves, or until a further step uses it up, which is assumed to take a second. An H atom that splits off an arriving molecule on a metal is assumed not to return. The layer is one packing in a small periodic cell, on an ideal slab, and a missing molecule repeats in every cell. A real layer has a range of gaps, and boundaries and dirt, and can spread aside to make room. A co-reactant can also change it, as by hydrolysing a silane's remaining ligands. So these numbers don't say whether a real film grows. No barrier in a layer has been checked against a measurement. Forty cases on layers were searched again, from another seed and with twice the effort. In r²SCAN+rVV10, 76 bound states moved by 0.06 eV on average (5% of the binding), and three were lower by 0.2 to 0.9 eV. 126 reactions' tops moved by 0.15 eV (13% of their mean distance from the gas's level): 12 were lower by 0.2 to 1.3 eV, and 14 higher by 0.2 to 1.0. So the fastest rate at 250 °C moved over a hundredfold on 17 of 75 faces. Both searches share their potentials and their rules for sites, and can miss the same path. These are calculated steps on ideal slabs, and no forecast of whether or where a film grows, even where the methods agree. A rule that we built on such steps called 22 of 50 published cases of selective deposition rightly (44%), where always saying “no selectivity” gets 25."], "members": [{"member": "bare Ru(0001)", "note": "RuO₄ → its products* (Ru–O parted). It's taken to have no barrier, which DFT didn't test."}, {"member": "bare TiN(100)", "note": "RuO₄ → RuO₃* + O*. Its top is a constrained structure, and no saddle. Somewhere on its path other bonds changed too, or an inhibitor was pushed up.", "r²SCAN+rVV10": -7.51, "rev-vdW-DF2": -6.11, "optB88-vdW": -6.61}]}, {"quantity": "the energy of the fastest reaction's top on the full layer, from the reactants, in eV", "methods_and_checks": ["Plane-wave PAW DFT on slabs in the DFT code. Learned potentials proposed the structures, r²SCAN+rVV10 converged them, and any other method is a single point on those. Energies have no zero-point terms. Each member has the fastest of its searched reactions, by transition-state theory at 250 °C and 10 Pa, so the sort can change along the series. A product can fall back until its by-product leaves, or until a further step uses it up, which is assumed to take a second. An H atom that splits off an arriving molecule on a metal is assumed not to return. The layer is one packing in a small periodic cell, on an ideal slab, and a missing molecule repeats in every cell. A real layer has a range of gaps, and boundaries and dirt, and can spread aside to make room. A co-reactant can also change it, as by hydrolysing a silane's remaining ligands. So these numbers don't say whether a real film grows. No barrier in a layer has been checked against a measurement. Forty cases on layers were searched again, from another seed and with twice the effort. In r²SCAN+rVV10, 76 bound states moved by 0.06 eV on average (5% of the binding), and three were lower by 0.2 to 0.9 eV. 126 reactions' tops moved by 0.15 eV (13% of their mean distance from the gas's level): 12 were lower by 0.2 to 1.3 eV, and 14 higher by 0.2 to 1.0. So the fastest rate at 250 °C moved over a hundredfold on 17 of 75 faces. Both searches share their potentials and their rules for sites, and can miss the same path. These are calculated steps on ideal slabs, and no forecast of whether or where a film grows, even where the methods agree. A rule that we built on such steps called 22 of 50 published cases of selective deposition rightly (44%), where always saying “no selectivity” gets 25."], "members": [{"member": "bare Ru(0001)", "note": "RuO₄ → RuO₃* + O*, where the product has changes beyond this equation (1 more O parted from the Ru). Its top is a constrained structure, and no saddle. Somewhere on its path inhibitors have moved across the face, with no barrier calculated for that. Somewhere on its path other bonds changed too, or an inhibitor was pushed up.", "r²SCAN+rVV10": -4.3, "rev-vdW-DF2": -3.61, "optB88-vdW": -3.72}, {"member": "bare TiN(100)", "note": "RuO₄ → its products* (Ru–O parted). It's taken to have no barrier, which DFT didn't test."}, {"member": "methylated amorphous SiO₂ (a model of SiOCH), with 2.8 Si–CH₃ and 1.4 OH per nm²", "note": "[C₄H₁₁NSi]H* + RuO₄ → [C₄H₁₁NSi]ORuO₂(OH)*, where the inhibitor's group is in square brackets.", "r²SCAN+rVV10": -0.18, "rev-vdW-DF2": -0.14, "optB88-vdW": -0.28, "HSE06-D3(BJ)": -0.25}], "agreement": {"margin": 0.1, "all methods": {"on_each_member's_sign": {"agree": 2, "disagree": 0}, "on_each_pair's_order": {"agree": 1, "disagree": 0}}, "rev-vdW-DF2 against r²SCAN+rVV10": {"on_each_member's_sign": {"agree": 2, "disagree": 0}, "on_each_pair's_order": {"agree": 1, "disagree": 0}, "mean_difference": 0.365, "mean_absolute_difference_as_percent_of_the_mean_size": 16.3, "mean_absolute_difference_in_changes_between_members_as_percent_of_their_mean_size": 15.8}, "optB88-vdW against r²SCAN+rVV10": {"on_each_member's_sign": {"agree": 2, "disagree": 0}, "on_each_pair's_order": {"agree": 1, "disagree": 0}, "mean_difference": 0.24, "mean_absolute_difference_as_percent_of_the_mean_size": 15.2, "mean_absolute_difference_in_changes_between_members_as_percent_of_their_mean_size": 16.5}}}]}